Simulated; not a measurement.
{"material": "Cmcm InVO₄(011) on I-42d ZnSiAs₂(100)", "family": "junctions of semiconductors and insulators", "design": {"substrate": "ZnSiAs2", "film": "InVO4", "fit": 1}, "method": "One abrupt interface between two stoichiometric slabs in vacuum, at 0 K, with the film strained to the substrate. Indices are on the axes of each space group's standard setting. Each crystal was relaxed beforehand in r²SCAN+rVV10 in VASP. The learned potential PET-MAD ranked its faces and endings, and with D3 chose the arrangement, and but for magnetic metals and some other magnets set the film's thinning and inner displacements and each slab's far face, which DFT holds as they are. r²SCAN+rVV10 in our DFT code (PAW, 480 eV, dipole correction) relaxed up to 6 Å on each side of the interface, and the same atoms of each slab alone, for up to three pairs of endings. The values are those of the pair with the highest work of separation less the cost of its two cuts, which is the potential's less what the bare slabs gain in DFT. Band edges are those of the unstrained bulk crystals in HSE06, plus any spin–orbit shift from r²SCAN in VASP, lined up by the atoms' potentials in each slab's middle, and followed to the interface along any field there.", "check_against_measurements": {"summary": "The valence offsets were compared with published measurements on 103 pairs, whatever face was measured, and the conduction offsets on 40, many of them derived from measured gaps. They were 0.91 and 0.93 eV off (root mean square). Half of the valence offsets were within 0.38 eV, but 19 missed by over 1 eV, and the worst by 3.9 eV. Sorted afterwards, those with a face that is said to be made neutral by a partly filled plane, or with a warning of a field, did no better than predicting no change, and those with a gap of over 6 eV were about 1.2 eV off. The work and the dipole are unchecked. About a fifth of the library was added after this comparison: most of its magnets, ordered alloys and semimetals, every crystal of over 24 atoms, and those with Pr, Nd or a noble gas.", "properties": {"valence offset": {"bar": "missed, with a mean error in a change of 0.92 eV, against a bar of 0.35 and 1.76 for predicting no change", "least_change_taken_as_resolved": "0.95 eV"}, "conduction offset": {"bar": "missed, with a mean error in a change of 0.70 eV, against a bar of 0.35 and 1.42 for predicting no change", "least_change_taken_as_resolved": "0.95 eV"}}}, "warnings": ["Nothing tests how far the two crystals would react in time, or whether this interface could be grown. Other faces, endings or oxygen contents can give very different values."], "caution": "Some of these results are doubtful; see the notes after them.", "substrate": {"formula": "ZnSiAs2", "space_group": "I-42d", "lattice_lengths_A": [5.592, 5.592, 10.902], "face": "(100)", "cells_in_the_ending": 1, "outer_planes_before_relaxing": "As₂, Zn₂Si₂ at 1.4 Å, As₄ at 2.8 Å (the cut goes through a plane of As₄, and leaves it partly filled, with As₂)", "on_the_relaxed_bare_face": "each element's outermost atom lies at a depth of 0.0 Å for As, 1.5 Å for Si and 1.6 Å for Zn", "hse06_gap_eV": 1.69, "r2scan_rvv10_gap_without_spin_orbit_coupling_eV": 1.37, "spin_orbit_coupling_included": true, "bare_ionisation_energy_eV": 5.29, "bare_electron_affinity_eV": 3.59}, "film": {"formula": "InVO4", "space_group": "Cmcm", "lattice_lengths_A": [5.751, 8.446, 6.621], "face": "(011)", "cells_in_the_ending": 1, "outer_planes_before_relaxing": "O₄, V at 0.6 Å, In₂ at 1.2 Å, V at 1.8 Å (the cut goes through a plane of O₆, and leaves it partly filled, with O₄)", "on_the_relaxed_bare_face": "each element's outermost atom lies at a depth of 0.0 Å for O, 0.7 Å for V and 1.3 Å for In", "note": "The lattice lengths are the unstrained crystal's, and the bare levels the strained film's.", "hse06_gap_eV": 4.65, "r2scan_rvv10_gap_without_spin_orbit_coupling_eV": 3.53, "spin_orbit_coupling_included": true, "bare_ionisation_energy_eV": 9.06, "bare_electron_affinity_eV": 4.42}, "fit": "1 cell of InVO₄(011) on 1 of ZnSiAs₂(100), with [100] along [010], in 61.0 Å² and 148 atoms; the film is strained by +1.6% and −2.8% in the plane and +1.3% along its normal", "values": {"valence_offset_eV": -3.65, "conduction_offset_eV": -0.7, "work_of_separation_J_per_m2": 0.85, "shortest_distance_across_A": 1.68, "interface_dipole_eV": 0.12, "alignment": "staggered (type II), with the lower conduction edge in InVO₄ and the higher valence edge in ZnSiAs₂"}, "standard_errors": {}, "definitions": {"valence_offset_eV": "The film's valence edge less the substrate's.", "conduction_offset_eV": "The film's conduction edge less the substrate's.", "work_of_separation_J_per_m2": "The energy to part the interface into two relaxed slabs, with the film still strained.", "shortest_distance_across_A": "The shortest distance between an atom of the substrate and one of the film.", "interface_dipole_eV": "How far joining raises the film's levels against the substrate's, from where a common vacuum level puts them."}, "search": ["the learned potential PET-MAD, with D3's dispersion, relaxed 32 placings, and has a work of separation of 0.94 J/m² for this one", "ZnSiAs₂ ends, before relaxing and in one cell of its face, in As₂, Zn₂Si₂ at 1.4 Å, As₄ at 2.8 Å (the cut goes through a plane of As₄, and leaves it partly filled, with As₂)", "InVO₄ ends, before relaxing and in one cell of its face, in O₄, V at 0.6 Å, In₂ at 1.2 Å, V at 1.8 Å (the cut goes through a plane of O₆, and leaves it partly filled, with O₄)"], "other_endings": [], "bonding": "shortest distance across 1.68 Å (O–Si, the film's atom first); contacts within 1.17 times their covalent radii and 0.7 Å of both atoms' shortest: O–Si 1.6 per nm² at 1.68 Å, O–Zn 3.3 per nm² at 2.01–2.08 Å, In–As 3.3 per nm² at 2.59–2.85 Å", "structure": {"cell_A": [[5.592, 0.0, 0.0], [0.0, 10.902, 0.0], [0.0, 0.0, 56.0]], "symbols": "As As Zn Zn Si Si As As As As Zn Zn Si Si As As As As Zn Zn Si Si As As As As Zn Zn Si Si As As As As Zn Zn Si Si As As As As Zn Zn Si Si As As As As Zn Zn Si Si As As As As Zn Zn Si Si As As O O O O V In In V O O O O O O O O V In In V O O O O O O O O V In In V O O O O O O O O V In In V O O O O O O O O V In In V O O O O O O O O V In In V O O O O O O O O V In In V O O O O", "substrate_atoms": 64, "positions_from_the_learned_potential_A": [[1.09, 0.59, 7.29], [4.82, 9.71, 7.44], [2.11, 6.35, 9.08], [0.36, 2.21, 8.95], [2.85, 10.7, 8.77], [0.4, 8.13, 8.92], [1.54, 9.56, 10.36], [4.31, 6.88, 10.09], [4.02, 1.4, 10.1], [1.39, 4.14, 10.11], [5.53, 0.07, 11.55], [2.88, 8.11, 11.65], [5.54, 5.44, 11.51], [2.77, 2.78, 11.54], [4.19, 4.09, 12.89], [1.47, 1.36, 12.96], [1.33, 6.81, 12.96], [4.19, 9.54, 13.03], [2.8, 5.45, 14.35], [5.59, 2.73, 14.35], [2.8, 10.9, 14.35], [5.59, 8.18, 14.35], [1.4, 9.54, 15.68], [4.26, 6.81, 15.75], [4.12, 1.36, 15.75], [1.4, 4.09, 15.82], [5.59, 10.9, 17.15], [2.8, 8.18, 17.15], [5.59, 5.45, 17.15], [2.8, 2.73, 17.15], [4.19, 4.09, 18.48], [1.47, 1.36, 18.55], [1.33, 6.81, 18.55], [4.19, 9.54, 18.62], [2.8, 5.45, 19.95], [5.59, 2.73, 19.95], [2.8, 10.9, 19.95], [5.59, 8.18, 19.95], [1.4, 9.54, 21.27], [4.26, 6.81, 21.34], [4.12, 1.36, 21.34], [1.4, 4.09, 21.41], [5.59, 10.9, 22.74], [2.8, 8.18, 22.74], [5.59, 5.45, 22.74], [2.8, 2.73, 22.74], [4.17, 4.12, 24.08], [1.5, 1.27, 24.12], [1.33, 6.87, 24.15], [4.21, 9.53, 24.23], [2.88, 5.61, 25.54], [5.5, 2.57, 25.36], [2.81, 10.84, 25.57], [0.01, 8.21, 25.57], [1.42, 9.51, 27.01], [4.34, 6.96, 27.11], [4.06, 1.38, 26.96], [1.34, 4.05, 26.57], [5.56, 0.09, 28.27], [2.62, 8.08, 28.61], [0.05, 5.22, 28.11], [2.67, 2.91, 28.07], [4.0, 4.21, 29.51], [1.99, 5.8, 29.37], [0.44, 7.87, 48.51], [3.17, 7.87, 48.51], [1.81, 5.31, 48.6], [1.8, 10.58, 48.71], [1.81, 7.0, 48.01], [4.6, 8.83, 47.4], [1.81, 3.76, 47.37], [1.81, 0.08, 47.19], [1.81, 7.0, 46.33], [1.81, 1.81, 47.06], [3.28, 10.27, 46.43], [0.34, 10.27, 46.43], [3.17, 4.44, 45.89], [0.44, 4.44, 45.89], [4.6, 2.06, 45.83], [4.6, 7.42, 45.82], [4.6, 3.62, 45.28], [1.81, 5.67, 44.73], [4.6, 0.16, 44.87], [4.6, 7.62, 44.18], [4.6, 3.71, 43.63], [4.6, 9.23, 43.8], [0.44, 6.83, 43.53], [3.17, 6.83, 43.53], [0.36, 1.0, 43.34], [3.25, 1.0, 43.34], [1.81, 9.52, 43.2], [1.81, 4.17, 43.21], [1.81, 0.2, 42.69], [4.6, 2.22, 42.12], [1.81, 7.67, 42.12], [1.81, 4.25, 41.55], [1.81, 0.29, 41.03], [1.81, 5.81, 41.03], [3.25, 3.44, 40.93], [0.37, 3.44, 40.93], [3.16, 8.53, 40.68], [0.45, 8.53, 40.68], [4.6, 6.16, 40.58], [4.6, 0.78, 40.58], [4.6, 7.73, 40.06], [1.81, 9.75, 39.49], [4.6, 4.3, 39.49], [4.6, 0.87, 38.92], [4.6, 7.82, 38.39], [4.6, 2.44, 38.39], [0.45, 0.06, 38.3], [3.17, 0.06, 38.29], [0.37, 5.16, 38.04], [3.25, 5.16, 38.04], [1.81, 2.79, 37.94], [1.81, 8.3, 37.94], [1.81, 4.35, 37.42], [4.6, 6.37, 36.85], [1.81, 0.92, 36.85], [1.81, 8.4, 36.28], [1.78, 4.41, 35.73], [1.8, 9.98, 35.76], [3.26, 7.6, 35.64], [0.38, 7.56, 35.63], [3.11, 1.79, 35.32], [0.44, 1.81, 35.36], [4.63, 10.36, 35.13], [4.53, 4.93, 35.26], [4.58, 1.06, 34.73], [1.75, 2.98, 34.16], [4.65, 8.44, 34.23], [4.51, 5.04, 33.63], [4.58, 1.32, 33.06], [4.62, 6.61, 33.08], [0.33, 4.16, 33.02], [3.04, 4.26, 33.01], [0.36, 9.35, 32.61], [3.27, 9.44, 32.85], [1.85, 7.11, 32.75], [1.67, 1.86, 32.14], [1.9, 8.64, 32.1], [4.58, 10.67, 31.73], [1.61, 5.27, 31.81], [1.73, 1.23, 30.61], [2.19, 8.65, 30.45], [1.62, 2.38, 29.26], [3.17, 0.39, 30.35], [0.36, 0.17, 30.19]], "relaxed_positions_A": [[1.09, 0.59, 7.29], [4.82, 9.71, 7.44], [2.11, 6.35, 9.08], [0.36, 2.21, 8.95], [2.85, 10.7, 8.77], [0.4, 8.13, 8.92], [1.54, 9.56, 10.36], [4.31, 6.88, 10.09], [4.02, 1.4, 10.1], [1.39, 4.14, 10.11], [5.53, 0.07, 11.55], [2.88, 8.11, 11.65], [5.54, 5.44, 11.51], [2.77, 2.78, 11.54], [4.19, 4.09, 12.89], [1.47, 1.36, 12.96], [1.33, 6.81, 12.96], [4.19, 9.54, 13.03], [2.8, 5.45, 14.35], [5.59, 2.73, 14.35], [2.8, 10.9, 14.35], [5.59, 8.18, 14.35], [1.4, 9.54, 15.68], [4.26, 6.81, 15.75], [4.12, 1.36, 15.75], [1.4, 4.09, 15.82], [5.59, 10.9, 17.15], [2.8, 8.18, 17.15], [5.59, 5.45, 17.15], [2.8, 2.73, 17.15], [4.19, 4.09, 18.48], [1.47, 1.36, 18.55], [1.33, 6.81, 18.55], [4.19, 9.54, 18.62], [2.8, 5.45, 19.95], [5.59, 2.73, 19.95], [2.8, 10.9, 19.95], [5.59, 8.18, 19.95], [1.4, 9.54, 21.27], [4.26, 6.81, 21.34], [4.12, 1.36, 21.34], [1.4, 4.09, 21.41], [5.59, 10.9, 22.74], [2.8, 8.18, 22.74], [5.59, 5.45, 22.74], [2.8, 2.73, 22.74], [4.2, 4.07, 24.09], [1.51, 1.28, 24.13], [1.31, 6.85, 24.12], [4.19, 9.54, 24.21], [2.77, 5.49, 25.48], [5.44, 2.43, 25.47], [2.87, 10.91, 25.6], [0.0, 8.21, 25.53], [1.4, 9.55, 26.93], [4.17, 6.95, 26.92], [3.85, 1.52, 27.08], [1.22, 4.03, 26.68], [5.54, 0.22, 28.09], [2.62, 8.04, 28.41], [-0.17, 5.36, 28.07], [2.44, 3.79, 28.62], [4.51, 3.89, 29.62], [1.66, 5.98, 29.28], [0.97, 7.77, 48.31], [3.7, 7.78, 48.31], [2.34, 5.22, 48.4], [2.33, 10.48, 48.51], [2.34, 6.91, 47.81], [5.13, 8.74, 47.19], [2.34, 3.67, 47.17], [2.34, -0.02, 46.98], [2.34, 6.9, 46.13], [2.34, 1.72, 46.85], [3.81, 10.18, 46.23], [0.87, 10.18, 46.23], [3.7, 4.35, 45.69], [0.97, 4.35, 45.69], [5.13, 1.96, 45.63], [5.13, 7.32, 45.62], [5.13, 3.53, 45.08], [2.34, 5.57, 44.52], [5.13, 0.07, 44.67], [5.13, 7.52, 43.98], [5.13, 3.61, 43.43], [5.13, 9.14, 43.6], [0.97, 6.73, 43.33], [3.7, 6.73, 43.33], [0.9, 0.9, 43.14], [3.78, 0.9, 43.14], [2.34, 9.43, 42.99], [2.34, 4.07, 43.01], [2.34, 0.1, 42.49], [5.13, 2.13, 41.92], [2.34, 7.58, 41.92], [2.34, 4.15, 41.35], [2.34, 0.2, 40.82], [2.34, 5.72, 40.82], [3.78, 3.35, 40.73], [0.9, 3.34, 40.73], [3.69, 8.44, 40.48], [0.98, 8.44, 40.48], [5.13, 6.07, 40.38], [5.13, 0.68, 40.38], [5.13, 7.63, 39.85], [2.34, 9.65, 39.28], [5.13, 4.2, 39.28], [5.13, 0.78, 38.71], [5.13, 7.72, 38.19], [5.13, 2.34, 38.19], [0.98, -0.03, 38.09], [3.7, -0.03, 38.09], [0.9, 5.06, 37.84], [3.78, 5.06, 37.84], [2.34, 2.69, 37.74], [2.34, 8.21, 37.74], [2.34, 4.25, 37.22], [5.13, 6.28, 36.65], [2.34, 0.82, 36.64], [2.34, 8.3, 36.08], [2.39, 4.31, 35.56], [2.35, 9.88, 35.57], [3.77, 7.47, 35.46], [0.89, 7.52, 35.45], [3.69, 1.68, 35.23], [1.0, 1.7, 35.17], [5.18, 10.22, 35.0], [5.28, 4.82, 35.13], [5.13, 0.92, 34.58], [2.37, 2.85, 33.96], [5.11, 8.32, 33.98], [5.28, 4.88, 33.48], [5.03, 1.14, 32.93], [5.1, 6.46, 32.93], [1.17, 4.2, 32.81], [3.88, 3.97, 32.95], [0.71, 9.19, 32.37], [3.64, 9.37, 32.76], [2.39, 6.98, 32.52], [2.08, 1.5, 32.24], [2.31, 8.53, 31.94], [4.88, 10.54, 31.49], [2.73, 5.13, 31.48], [2.02, 1.23, 30.6], [2.69, 8.63, 30.33], [1.78, 2.71, 29.73], [3.45, 0.42, 30.19], [0.66, 0.22, 30.04]], "largest_force_eV_per_A": 0.044}, "notes_on_the_results": {"known_limit": "Our DFT code often warns that a k-mesh, which is shifted off Γ, lacks the crystal's symmetry. For 107 bulk crystals with that warning, the HSE06 gaps were within 0.1 eV of VASP's. Its effect on the slabs is untested. ", "warnings": ["ZnSiAs₂'s bare levels, and so the dipole, are those of its partly filled plane, and may be far from a real surface's. So may the line-up, where the crystals hardly bond.", "InVO₄'s bare levels, and so the dipole, are those of its partly filled plane, and may be far from a real surface's. So may the line-up, where the crystals hardly bond."]}, "run_times": ["structure search with the learned potential PET-MAD and D3 (148 atoms): 552 s on 16 vCPUs (Intel Xeon).", "r²SCAN+rVV10 potentials and edges of a bulk crystal in our DFT code, 2 runs (8 to 12 atoms): 8 to 9 s each on 16 vCPUs (AMD EPYC).", "HSE06 band edges of a bulk crystal in our DFT code, 2 runs (8 to 12 atoms): 11 to 18 s each on 16 vCPUs (Intel Xeon).", "r²SCAN+rVV10 relaxation of a slab in our DFT code, 4 runs (64 to 148 atoms): 70 to 3,309 s each on 16 vCPUs (AMD EPYC, Intel Xeon).", "r²SCAN+rVV10 single point of a slab in our DFT code, 3 runs (64 to 148 atoms): 34 to 177 s each on 16 vCPUs (AMD EPYC)."]}